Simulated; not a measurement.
{"formula": "SnPO4", "space_group": "P2_1/c", "property": "elastic stiffness", "method": {"name": "r²SCAN, from the stresses under strains of about 1% with the atoms relaxed, at 0 K", "program": "dft", "known_error": "In our tests of r²SCAN on semiconductors and insulators without moments, the bulk modulus was typically 6% from the measured one (167 crystals), and the shear modulus 4%, mostly too high (57)."}, "notes": ["The constants are the independent ones, in Voigt's notation, with x along a and y in the plane of a and b.", "The first three moduli are a polycrystal's, as Hill's means of Reuss's and Voigt's bounds, and they give the sound speeds and the Debye temperature. The hydrostatic bulk modulus is a single crystal's, in the limit of zero pressure. The minimum conductivity is Cahill's estimate of what vibrations alone would carry in the same solid fully disordered, at high temperature, and isn't the crystal's.", "An elastically stable crystal can still have unstable vibrations.", "The values leave out spin–orbit coupling.", "The remaining notes are on the crystal's structure and ground state.", "The gap in r²SCAN is typically 20 to 30% too narrow, by our tests."], "caution": "The crystal's structure or ground state is in some doubt; see the notes after the results.", "structure": {"cell": {"a": 4.882, "b": 15.014, "c": 9.921, "beta": 117.6}, "sites": [["Sn", "4e", 0.0931, 0.099, 0.4213], ["Sn", "4e", 0.1766, 0.1415, 0.9481], ["P", "4e", 0.1795, 0.7395, 0.8922], ["P", "4e", 0.4607, 0.524, 0.7048], ["O", "4e", 0.0254, 0.6786, 0.4212], ["O", "4e", 0.068, 0.7327, 0.719], ["O", "4e", 0.1168, 0.6539, 0.955], ["O", "4e", 0.1252, 0.5423, 0.6727], ["O", "4e", 0.3258, 0.0055, 0.624], ["O", "4e", 0.4226, 0.1071, 0.84], ["O", "4e", 0.4663, 0.2517, 0.5355], ["O", "4e", 0.4719, 0.0613, 0.1219]], "relaxed_in": "r²SCAN", "starting_structure": "a guess, made by putting other elements into another crystal's structure, and relaxing or resizing it with learned potentials"}, "values": {"bulk_modulus_GPa": 53.1, "shear_modulus_GPa": 42.2, "young_modulus_GPa": 100, "poisson_ratio": 0.19, "elastically_stable": true, "elastic_constants_GPa": {"C11": 96.4, "C12": 14.5, "C13": 36.4, "C22": 87.3, "C23": 56.4, "C33": 145, "C44": 57.2, "C55": 42.1, "C66": 49.9, "C15": 15.3, "C25": 17.5, "C35": 23.4, "C46": 2.7}, "density_g_per_cm3": 4.4, "hydrostatic_bulk_modulus_GPa": 45.9, "bulk_modulus_bounds_GPa": [45.9, 60.4], "shear_modulus_bounds_GPa": [39.7, 44.6], "universal_anisotropy_index": 0.93, "bulk_over_shear_modulus": 1.26, "young_moduli_along_x_y_z_GPa": [84.9, 63.5, 98.7], "linear_compressibilities_along_x_y_z_per_TPa": [9.5, 10.4, 1.88], "longitudinal_sound_speed_km_per_s": 4.98, "transverse_sound_speed_km_per_s": 3.09, "mean_sound_speed_km_per_s": 3.41, "debye_temperature_K": 427, "minimum_lattice_thermal_conductivity_W_per_m_K": 1.1}, "ground_state": {"method": "r²SCAN", "program": "dft", "energy_above_hull_meV_per_atom": 0, "magnetic_order": "none"}, "notes_on_the_results": {"notes": ["The remaining notes are on the crystal's structure and ground state.", "Learned potentials relaxed some other structures of this formula and put them higher, and DFT didn't calculate them, so one may still be lower."]}, "run_times": {"this_property": ["r²SCAN relaxation in a fixed cell for the elastic constants, 9 runs (48 atoms, 36 k-points): from 41 s (3 steps) to 2.2 min (8 steps) on 16 vCPUs (Intel Xeon), summing to 14 min."]}}